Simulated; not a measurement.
{"film": "amorphous In–Zn oxide (In:Zn = 1:5)", "defect": "two H in an oxygen vacancy", "series": "Pairs of H in oxygen vacancies in amorphous In–Zn oxide (In:Zn = 1:5), from site to site", "method": "Plane-wave PAW DFT in our DFT code, at the one k-point (¼, ¼, ¼) and at the film's own fixed lattice. r²SCAN found the structures, with the middle of a smooth cutoff at 330 eV in the searches and then at 540 eV. HSE06, DD-PBE0 and HISS are single points at those structures, at 510 eV. DD-PBE0 has 1/ε∞ = 0.253 of exact exchange, by the film's calculated ε∞, and HISS is a double range-separated hybrid. An even number of electrons was relaxed without spin, and then tested for a lower magnetic state in r²SCAN, but in the hybrids only at saddles with a narrow gap. \"HSE06, relaxed\" is no single point, but has each structure converged again in HSE06. At each charge DFT relaxed starting structures about the site, and for a full shell that stayed there a learned potential proposed more. The lowest form at the site was taken, which needn't be the lowest in the cell. Where hops were searched, it then settled, step by step, into any lower minimum that it reaches with its electrons kept, either over less than 0.2 eV or, if that minimum is no hop away, by a way no higher than its lowest hop. Values are for the settled form unless they say otherwise. At charge 0 only forms with both H on metals were searched, and others may lie lower. At +2, which was searched less widely, the pair is H₂, or one H on metal with a hydroxyl near it. A hop moves an O or H by over 1.5 Å to another site, or changes what an H is bonded to. It keeps any trapped electrons at every minimum and saddle on its way, and in r²SCAN has a barrier back of at least 0.15 eV. Its barrier is r²SCAN's highest saddle over the start, with no zero-point energy or correction for images. Where it has several, those within 0.1 eV of that one were tested too, and some lower ones, as where its prefactor is large. Its rate adds the waiting time over any of them that lengthens the wait by a quarter or more in some method. An untested one may still be the slowest. A rate is along that one way, and counts no time in any minimum but the start. A hop's end may fall further. A single hop may be undone, so these aren't the activation energies of diffusion. Climbing-image nudged elastic bands (NEBs) ran towards the likeliest neighbouring minima. A saddle was sought at each hump, and any that converged was relaxed down both sides, until saddles, or NEBs with no hump, joined the two ends, or a few rounds had run. The lowest hops found are given, with each sort of end in turn. Rates are from harmonic transition-state theory with quantum modes and no thermal expansion, times Skodje and Truhlar's tunnelling factor for a parabolic barrier. A prefactor is one saddle's rate divided by exp(−barrier/kT), so it includes the zero-point energy, which the barrier leaves out. Every method's rate has r²SCAN's prefactor, in which any other mode within 15 cm⁻¹ of zero counts as 15. The modes are the whole cell's, at the lower cutoff. Structures and charges are r²SCAN's. In, Ga and Zn count as bonded to O within 2.65, 2.35 and 2.5 Å, and to H within 2.45, 2.2 and 2.25. A bond to O is broken or made if it passes that by 0.15 Å on both sides. Coordinates are in Å from the O, the vacant site, the H or the middle of two H.", "film's_making": "The film is modelled by 6 cubic, periodic and stoichiometric cells of 150 atoms, with no surface and no hydrogen of their own. A learned potential cooled each from a melt, at 30 K/ps from 1,900 to 700 K, at no pressure. Most compositions were cooled more slowly, but those like this one then tend to crystallise. 2 more of this film's cells were dropped for beginning to crystallise. r²SCAN relaxed the cells to zero pressure, though a cube keeps a shear stress of about 1 GPa, and aged them: it put a vacancy (neutral, and +2) or a proton at each O, or a hydride beside each metal atom, relaxed, undid that and relaxed again, and kept any form that was over 0.04 eV lower with no O–O or metal–metal bond. A wider search can still find lower ones. A sputtered or ALD film isn't made so, and its structure may differ.", "known_errors": "At 34 sites r²SCAN's search was repeated with twice the effort and another seed. Of their 50 lowest barriers, 37 stayed within 0.05 eV. The rest moved by a median of 24%, and three several-fold, mostly as the defect began in another form. At the full cutoff and with opposite finite differences, 12 hops' r²SCAN prefactors moved by 0.08 of a decade (root mean square; 20%), but the harmonic approximation itself wasn't tested. Converged again in cells eight times as large, in r²SCAN at the lower cutoff, 61 barriers moved by 0.10 eV (root mean square; 12% of their mean), and most where the defect rearranges the film widely. Nine more had saddles whose filled level lay over r²SCAN's conduction edge or within 0.3 eV of it, and at least four of those ionised. Even with their electrons kept at the defect, the nine fell by 25% on average (17% in HSE06 at those structures), and two by over 75%. At the same structures, 31 r²SCAN barriers differed in VASP by 0.05 eV (root mean square; 6%). Against the RPA at the same structures, 36 barriers of defects with H were on average 12% lower in r²SCAN, and 7 to 8% in HSE06 and DD-PBE0, while HISS's scattered by 12%. For 24 of bare vacancies, the root mean square difference was 5% in HSE06 and DD-PBE0, 10% in r²SCAN and 14% in HISS.", "lab_check": "We found no measured barrier or rate that is known to be this defect's, so these values are unchecked. Models of films' anneals and transistors' drift that were built on like calculations have missed their tests against measurements.", "cell": {"atoms": "In12 Zn60 O78", "side_Å": 12.29, "film's_density_g/cm³": 5.92}, "site": "cell 4, site 113 (Zn4), an O that was chosen at random, apart from its cell's others", "charges": [{"charge": "0", "start": {"vacant_O_site_in_the_perfect_film": {"its_metals_(and_how_many_O_each_has)": "Zn at 1.94 Å (4 O), Zn at 1.94 Å (4 O), Zn at 2.03 Å (4 O), Zn at 2.14 Å (5 O)", "Bader_charge_e": -1.3, "electron's_potential_energy_over_the_mean_at_O_eV": 0.49}, "hydrogen_is": "two H on metals", "hydrogen": [{"nearest_O_Å": 2.714, "its_metals": "Zn at 1.71 Å (3 O), Zn at 1.80 Å (2 O), Zn at 1.86 Å (3 O)", "other_H_Å": 2.432, "Bader_charge_e": -0.46}, {"nearest_O_Å": 2.592, "its_metals": "Zn at 1.66 Å (2 O), Zn at 1.69 Å (3 O)", "other_H_Å": 2.432, "Bader_charge_e": -0.43}]}, "search": "61 relaxations at neighbouring places, 26 NEBs and 32 saddles", "ionising": "It can give electrons to the conduction band, as it becomes H₂. In r²SCAN the lowest such way found has its top 1.67 eV over the start. That is only an upper bound, and has no rate, since the band lies well over its true edge at this k-point.", "hops": [{"hop": "H moves among the metals", "saddles_on_the_way": 2, "H_moves_Å": [0.32, 3.23], "film's_change": {"furthest_move": "O by 1.09 Å", "move_over_0.5_Å": "2 O and 2 Zn", "bonds_broken": "1 Zn–O", "bonds_made": "2 Zn–O"}, "saddle": {"its_unstable_mode_moves_most": "H", "hydrogen": [{"nearest_O_Å": 2.736, "its_metals": "Zn at 1.75 Å (3 O), Zn at 1.80 Å (3 O), Zn at 1.96 Å (3 O)", "other_H_Å": 3.315, "Bader_charge_e": -0.48}, {"nearest_O_Å": 2.321, "its_metals": "Zn at 1.63 Å (3 O), In at 2.18 Å (5 O)", "other_H_Å": 3.315, "Bader_charge_e": -0.4}], "atoms_within_3.5_Å_of_the_moving_H_xyz": "H 0.00 0.00 0.00; Zn -0.98 -0.29 -1.28; In 0.95 -1.94 0.27; Zn 2.00 0.94 -0.64; O -1.49 0.58 1.68; O 0.36 -1.72 -1.81; O 2.44 -0.26 0.78; O -1.50 1.35 -2.22; O 0.07 -1.93 2.45; H -0.57 3.26 -0.04; O -2.44 -1.39 -1.97; In -2.11 -1.27 2.43; O 2.22 1.03 -2.46", "imaginary_wavenumber_cm⁻¹": 228}, "end": {"hydrogen_is": "two H on metals", "hydrogen": [{"nearest_O_Å": 2.733, "its_metals": "Zn at 1.76 Å (3 O), Zn at 1.79 Å (3 O), Zn at 1.94 Å (3 O)", "other_H_Å": 4.833, "Bader_charge_e": -0.47}, {"nearest_O_Å": 2.499, "its_metals": "Zn at 1.78 Å (3 O), In at 2.06 Å (5 O), In at 2.23 Å (5 O)", "other_H_Å": 4.833, "Bader_charge_e": -0.48}]}, "end_over_the_start_eV": {"r²SCAN": 0.02, "HSE06": 0.04, "DD-PBE0": 0.04, "HISS": 0.14, "HSE06, relaxed": 0.03}, "barrier_eV": {"r²SCAN": 0.57, "HSE06": 0.62, "DD-PBE0": 0.62, "HISS": 0.73, "HSE06, relaxed": 0.62}, "barrier's_range_across_methods": {"eV": 0.17, "percent_of_their_mean": 26}, "zero-point_change_eV": -0.09, "rates": {"100 °C": {"prefactor_THz": 75.0, "log10_of_the_rate_per_second": {"r²SCAN": 6.2, "HSE06": 5.5, "DD-PBE0": 5.5, "HISS": 4.0, "HSE06, relaxed": 5.6}, "range_in_decades": 2.2, "H's_rate_over_D's": 1.7}, "250 °C": {"prefactor_THz": 48.0, "log10_of_the_rate_per_second": {"r²SCAN": 8.2, "HSE06": 7.7, "DD-PBE0": 7.7, "HISS": 6.6, "HSE06, relaxed": 7.8}, "range_in_decades": 1.6, "H's_rate_over_D's": 1.5}, "400 °C": {"prefactor_THz": 39.0, "log10_of_the_rate_per_second": {"r²SCAN": 9.3, "HSE06": 9.0, "DD-PBE0": 8.9, "HISS": 8.1, "HSE06, relaxed": 9.0}, "range_in_decades": 1.2, "H's_rate_over_D's": 1.4}}}, {"hop": "from two H on metals to one H on metal and a hydroxyl", "saddles_on_the_way": 1, "H_moves_Å": [2.28, 0.27], "film's_change": {"furthest_move": "Zn by 0.68 Å", "move_over_0.5_Å": "2 Zn", "bonds_broken": "1 Zn–O", "bonds_made": "1 Zn–O"}, "saddle": {"its_unstable_mode_moves_most": "H", "hydrogen": [{"nearest_O_Å": 1.332, "next_O_Å": 2.53, "between_those_O_Å": 3.21, "nearest_O's_metals": "Zn at 1.95 Å (3 O), Zn at 1.97 Å (4 O), Zn at 2.02 Å (4 O)", "its_metals": "Zn at 1.82 Å (3 O)", "other_H_Å": 3.196, "Bader_charge_e": 0.1}, {"nearest_O_Å": 2.636, "its_metals": "Zn at 1.67 Å (2 O), Zn at 1.70 Å (4 O)", "other_H_Å": 3.196, "Bader_charge_e": -0.45}], "atoms_within_3.5_Å_of_the_moving_H_xyz": "H 0.00 0.00 0.00; O 1.07 0.69 0.41; Zn -1.74 -0.29 -0.43; Zn 1.78 0.35 -1.40; Zn 1.63 -0.94 1.32; Zn -0.16 -2.01 -1.22; O -2.05 0.94 1.14; O 1.12 -1.15 -2.40; Zn 0.04 2.70 -1.08; Zn 1.23 2.26 1.67; O 0.59 -1.07 2.86; H 0.43 -3.16 -0.16; In -1.33 0.25 3.06; O -2.72 0.29 -2.01; O 1.68 2.20 -2.07", "imaginary_wavenumber_cm⁻¹": 1329}, "end": {"hydrogen_is": "one H on metal and a hydroxyl", "hydrogen": [{"nearest_O_Å": 0.979, "next_O_Å": 2.07, "between_those_O_Å": 3.02, "nearest_O's_metals": "Zn at 2.03 Å (4 O), Zn at 2.03 Å (4 O), Zn at 2.14 Å (3 O)", "other_H_Å": 4.764, "Bader_charge_e": 0.57}, {"nearest_O_Å": 2.499, "its_metals": "Zn at 1.70 Å (3 O), Zn at 1.77 Å (2 O), Zn at 1.98 Å (3 O)", "other_H_Å": 4.764, "Bader_charge_e": -0.46}], "trapped_electrons": {"of_the_highest_filled_level": "Zn with 3 O has 12% (and gains 0.35 e), Zn with 3 O has 12% (and gains 0.40 e), Zn with 2 O has 11% (and gains 0.46 e)", "closest_of_those_metals": "Zn–Zn at 2.47 Å, against 2.64 in the perfect film"}}, "end_over_the_start_eV": {"r²SCAN": 0.6, "HSE06": 0.58, "DD-PBE0": 0.59, "HISS": 0.82, "HSE06, relaxed": 0.58}, "barrier_eV": {"r²SCAN": 1.45, "HSE06": 1.56, "DD-PBE0": 1.58, "HISS": 1.83, "HSE06, relaxed": 1.55}, "barrier's_range_across_methods": {"eV": 0.37, "percent_of_their_mean": 23}, "zero-point_change_eV": -0.1, "rates": {"100 °C": {"prefactor_THz": 2200.0, "log10_of_the_rate_per_second": {"HSE06": -5.8, "DD-PBE0": -6.0, "HISS": -9.3, "HSE06, relaxed": -5.7}, "range_in_decades": 3.7, "H's_rate_over_D's": 5.1}, "250 °C": {"prefactor_THz": 540.0, "log10_of_the_rate_per_second": {"HSE06": -0.3, "DD-PBE0": -0.5, "HISS": -2.9, "HSE06, relaxed": -0.2}, "range_in_decades": 2.6, "H's_rate_over_D's": 2.4}, "400 °C": {"prefactor_THz": 330.0, "log10_of_the_rate_per_second": {"HSE06": 2.8, "DD-PBE0": 2.7, "HISS": 0.8, "HSE06, relaxed": 2.9}, "range_in_decades": 2.0, "H's_rate_over_D's": 1.9}}, "notes": ["At the saddle, in r²SCAN, the highest filled level lies over the conduction edge or within 0.3 eV of it, so in a larger cell the band may take its electrons.", "At the end, in r²SCAN, the highest filled level lies over the conduction edge or within 0.3 eV of it, so in a larger cell the band may take its electrons."]}, {"hop": "from two H on metals to H₂", "saddles_on_the_way": 2, "H_moves_Å": [2.84, 1.08], "film's_change": {"furthest_move": "O by 1.04 Å", "move_over_0.5_Å": "2 O and 3 Zn", "bonds_broken": "1 Zn–O", "bonds_made": "1 In–O and 2 Zn–O"}, "saddle": {"its_unstable_mode_moves_most": "H", "hydrogen": [{"nearest_O_Å": 2.528, "its_metals": "Zn at 1.86 Å (3 O), Zn at 1.92 Å (3 O)", "other_H_Å": 1.075, "Bader_charge_e": -0.13}, {"nearest_O_Å": 2.5, "its_metals": "Zn at 1.82 Å (3 O), Zn at 1.93 Å (3 O)", "other_H_Å": 1.075, "Bader_charge_e": -0.31}], "atoms_within_3.5_Å_of_the_moving_H_xyz": "H 0.00 0.00 0.00; H 0.21 -1.04 -0.20; Zn -0.46 0.93 -1.54; Zn 0.70 1.56 0.87; Zn 1.99 -1.25 -0.51; O 2.40 0.44 0.67; O -1.45 -0.69 -2.12; O -1.32 -1.63 1.69; Zn -0.88 -2.28 -1.19; Zn -2.64 -0.31 1.33; Zn -1.88 2.30 -0.08; O 1.16 1.45 -2.38; In -0.39 -0.34 3.11; O -3.14 0.80 -0.16; O 0.51 1.60 2.83", "imaginary_wavenumber_cm⁻¹": 903}, "end": {"hydrogen_is": "H₂", "hydrogen": [{"nearest_O_Å": 2.473, "its_metals": "Zn at 2.07 Å (3 O), Zn at 2.14 Å (3 O)", "other_H_Å": 0.779, "Bader_charge_e": -0.22}, {"nearest_O_Å": 1.698, "other_H_Å": 0.779, "Bader_charge_e": 0.17}], "trapped_electrons": {"of_the_highest_filled_level": "Zn with 3 O has 17% (and gains 0.47 e), Zn with 3 O has 13% (and gains 0.36 e), Zn with 3 O has 11% (and gains 0.27 e)", "closest_of_those_metals": "Zn–Zn at 2.38 Å, against 2.64 in the perfect film"}}, "end_over_the_start_eV": {"r²SCAN": 1.08, "HSE06": 1.18, "DD-PBE0": 1.19, "HISS": 1.46, "HSE06, relaxed": 1.18}, "barrier_eV": {"r²SCAN": 1.6, "HSE06": 1.78, "DD-PBE0": 1.8, "HISS": 2.17, "HSE06, relaxed": 1.76}, "barrier's_range_across_methods": {"eV": 0.57, "percent_of_their_mean": 31}, "zero-point_change_eV": -0.17, "rates": {"100 °C": {"prefactor_THz": 3800.0, "log10_of_the_rate_per_second": {"HSE06": -8.4, "DD-PBE0": -8.8, "HISS": -13.7, "HSE06, relaxed": -8.2}, "range_in_decades": 5.5, "H's_rate_over_D's": 3.4}, "250 °C": {"prefactor_THz": 1100.0, "log10_of_the_rate_per_second": {"HSE06": -2.0, "DD-PBE0": -2.3, "HISS": -5.8, "HSE06, relaxed": -1.9}, "range_in_decades": 3.9, "H's_rate_over_D's": 2.2}, "400 °C": {"prefactor_THz": 670.0, "log10_of_the_rate_per_second": {"HSE06": 1.5, "DD-PBE0": 1.3, "HISS": -1.4, "HSE06, relaxed": 1.7}, "range_in_decades": 3.1, "H's_rate_over_D's": 1.9}}, "notes": ["At the saddle, in r²SCAN, the highest filled level lies over the conduction edge or within 0.3 eV of it, so in a larger cell the band may take its electrons.", "At the end, in r²SCAN, the highest filled level lies over the conduction edge or within 0.3 eV of it, so in a larger cell the band may take its electrons."]}]}], "note_on_the_runs": "A run of rough relaxations has up to four, with the time of all and the steps of the longest.", "run_times": ["rough r²SCAN relaxations of a search, in our DFT code, 16 runs (151 atoms): 369 to 1,367 s each on 4 vCPUs (AMD EPYC, Intel Xeon).", "rough r²SCAN bands, with their saddles and descents, in our DFT code, 26 runs (151 atoms): 266 to 6,234 s each on 4 vCPUs (AMD EPYC, Intel Xeon).", "r²SCAN saddle search and single point, in our DFT code, 4 runs (151 atoms): 201 to 1,012 s each on 8 vCPUs (Intel Xeon).", "single points in HSE06, DD-PBE0, HISS, with the search for lower states, in our DFT code, 6 runs (151 atoms): 40 to 100 s each on one H100.", "HSE06 saddle search and single point, in our DFT code, 3 runs (151 atoms): 25 to 41 s each on one H100.", "r²SCAN relaxation and single point, in our DFT code, 3 runs (151 atoms): 242 to 284 s each on 8 vCPUs (Intel Xeon).", "HSE06 relaxation and single point, in our DFT code, 3 runs (151 atoms): 23 s each on one H100.", "the whole cell's rough r²SCAN force constants, by finite differences, in our DFT code, 4 runs (151 atoms): 146 to 169 s each on one H100."]}